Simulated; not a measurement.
{"series": "Wet etching by H₂O₂ with F⁻, as an oxidant, with 3 further water molecules: M–H with three M′H₃ groups", "what_changes": "the elements M and M′", "about": "These values are gathered from the members' own records, and the series may have further members that aren't given here. A pair of members is compared in the methods that have both. The methods disagree on it if two put it in opposite orders, each by more than any stated margin, and it's otherwise too close to tell if one is within that margin. Signs are counted likewise. A percentage is null where the mean size is within the margin. Agreement between methods doesn't show that they're right.", "quantities": [{"quantity": "the free-energy barrier at 25 °C, in kJ/mol, as the largest rise from the separate reactants, their complex or an intermediate", "methods_and_checks": ["Each cluster is a free molecule, whose name gives the bond that breaks after a dash, or as atoms 1 and 2 of its SMILES, and one step's rate isn't a film's etch rate. The functionals' values are def2-TZVPD single points by PySCF 2.15.1, in SMD water unless another continuum is named, on B3LYP-D4's structures, which a learned potential proposed, and with B3LYP-D4's vibrations. Any CCSD(T) is Psi4 1.11's DLPNO, with MP2's correction to the basis limit and ωB97M-V's solvation. The separate reactants are the cluster alone, and the etchant with its waters, each at 1 mol/L but for water, which is pure. Every method's barrier is along the path whose top is the lowest found by ωB97M-V, though it may start from a minimum beside that path, and every method's highest free energy is on that same path, which needn't be the lowest by the other methods. These calculations missed their check against measurements. ωB97M-V's barriers are 13 kJ/mol (17%) off on average for molecules in water, and order 49 of 53 clearly different pairs rightly, but its differences are about as far off as the measured ones are large. Against films' etch rates it's 27 kJ/mol (30%) off for Si, Ge and their compounds, and 44 (54%) too low for metals' oxides. It orders only 24 of 35 clear pairs of films rightly, and wrongly makes nitride faster than silica in dilute HF, and Ge slower than Si in H₂O₂.", "In our oxidations by peroxides, ωB97M-V is on average 14 kJ/mol (about 12% of the barrier) above CCSD(T) at 100 highest saddles whose O–O is over 1.7 Å, by up to 49, but on average level with it at 292 shorter ones. So a barrier with a long O–O is probably too high, and its choice between two mechanisms with unlike O–O lengths is unreliable.", "The products' complex is the lowest oxidised form that was found, which may lie further steps beyond the last saddle.", "The etchant's parts start together, and the cost of bringing them together from a dilute bath is left out."], "members": [{"member": "Si(SiH₃)₃–H", "note": "Oxidation in several steps. Its zero leaves out the coming together of F⁻ and H₂O₂ from a dilute bath, whose free energy is −6 kJ/mol by ωB97M-V at 1 mol/L, from three waters round each.", "ωB97M-V": 144.3, "PBE0-D3(BJ)": 129.0, "r²SCAN-D4": 97.1, "LC-ωPBE-D3(BJ)": 171.6, "ωB97M-V in C-PCM": 139.8}, {"member": "Si(GeH₃)₃–H", "note": "Oxidation in several steps. Its zero leaves out the coming together of F⁻ and H₂O₂ from a dilute bath, whose free energy is −6 kJ/mol by ωB97M-V at 1 mol/L, from three waters round each.", "ωB97M-V": 149.5, "PBE0-D3(BJ)": 133.6, "r²SCAN-D4": 99.8, "LC-ωPBE-D3(BJ)": 177.7, "ωB97M-V in C-PCM": 141.6}, {"member": "Ge(SiH₃)₃–H", "note": "Oxidation in one step. Its zero leaves out the coming together of F⁻ and H₂O₂ from a dilute bath, whose free energy is −6 kJ/mol by ωB97M-V at 1 mol/L, from three waters round each. Its record lists a doubt.", "ωB97M-V": 173.4, "PBE0-D3(BJ)": 140.1, "r²SCAN-D4": 98.5, "LC-ωPBE-D3(BJ)": 200.9, "ωB97M-V in C-PCM": 173.6}, {"member": "Ge(GeH₃)₃–H", "note": "Oxidation in one step. Its zero leaves out the coming together of F⁻ and H₂O₂ from a dilute bath, whose free energy is −6 kJ/mol by ωB97M-V at 1 mol/L, from three waters round each. Its record lists a doubt.", "ωB97M-V": 173.2, "PBE0-D3(BJ)": 139.4, "r²SCAN-D4": 99.6, "LC-ωPBE-D3(BJ)": 198.8, "ωB97M-V in C-PCM": 175.9}], "agreement": {"margin": 4.0, "all methods": {"on_each_member's_sign": {"agree": 4, "disagree": 0}, "on_each_pair's_order": {"agree": 0, "disagree": 0, "too_close_to_tell": 6}}, "PBE0-D3(BJ) against ωB97M-V": {"on_each_member's_sign": {"agree": 4, "disagree": 0}, "on_each_pair's_order": {"agree": 5, "disagree": 0, "too_close_to_tell": 1}, "mean_difference": -24.6, "mean_absolute_difference_as_percent_of_the_mean_size": 15.3, "mean_absolute_difference_in_changes_between_members_as_percent_of_their_mean_size": 65.7}, "r²SCAN-D4 against ωB97M-V": {"on_each_member's_sign": {"agree": 4, "disagree": 0}, "on_each_pair's_order": {"agree": 0, "disagree": 0, "too_close_to_tell": 6}, "mean_difference": -61.4, "mean_absolute_difference_as_percent_of_the_mean_size": 38.3, "mean_absolute_difference_in_changes_between_members_as_percent_of_their_mean_size": 96.4}, "LC-ωPBE-D3(BJ) against ωB97M-V": {"on_each_member's_sign": {"agree": 4, "disagree": 0}, "on_each_pair's_order": {"agree": 5, "disagree": 0, "too_close_to_tell": 1}, "mean_difference": 27.1, "mean_absolute_difference_as_percent_of_the_mean_size": 17.0, "mean_absolute_difference_in_changes_between_members_as_percent_of_their_mean_size": 7.2}, "ωB97M-V in C-PCM against ωB97M-V": {"on_each_member's_sign": {"agree": 4, "disagree": 0}, "on_each_pair's_order": {"agree": 4, "disagree": 0, "too_close_to_tell": 2}, "mean_difference": -2.38, "mean_absolute_difference_as_percent_of_the_mean_size": 2.4, "mean_absolute_difference_in_changes_between_members_as_percent_of_their_mean_size": 32.9}}}, {"quantity": "the path's highest free energy above the separate reactants at 25 °C, in kJ/mol", "methods_and_checks": ["Each cluster is a free molecule, whose name gives the bond that breaks after a dash, or as atoms 1 and 2 of its SMILES, and one step's rate isn't a film's etch rate. The functionals' values are def2-TZVPD single points by PySCF 2.15.1, in SMD water unless another continuum is named, on B3LYP-D4's structures, which a learned potential proposed, and with B3LYP-D4's vibrations. Any CCSD(T) is Psi4 1.11's DLPNO, with MP2's correction to the basis limit and ωB97M-V's solvation. The separate reactants are the cluster alone, and the etchant with its waters, each at 1 mol/L but for water, which is pure. Every method's barrier is along the path whose top is the lowest found by ωB97M-V, though it may start from a minimum beside that path, and every method's highest free energy is on that same path, which needn't be the lowest by the other methods. These calculations missed their check against measurements. ωB97M-V's barriers are 13 kJ/mol (17%) off on average for molecules in water, and order 49 of 53 clearly different pairs rightly, but its differences are about as far off as the measured ones are large. Against films' etch rates it's 27 kJ/mol (30%) off for Si, Ge and their compounds, and 44 (54%) too low for metals' oxides. It orders only 24 of 35 clear pairs of films rightly, and wrongly makes nitride faster than silica in dilute HF, and Ge slower than Si in H₂O₂.", "In our oxidations by peroxides, ωB97M-V is on average 14 kJ/mol (about 12% of the barrier) above CCSD(T) at 100 highest saddles whose O–O is over 1.7 Å, by up to 49, but on average level with it at 292 shorter ones. So a barrier with a long O–O is probably too high, and its choice between two mechanisms with unlike O–O lengths is unreliable.", "The products' complex is the lowest oxidised form that was found, which may lie further steps beyond the last saddle.", "The etchant's parts start together, and the cost of bringing them together from a dilute bath is left out."], "members": [{"member": "Si(SiH₃)₃–H", "ωB97M-V": 144.3, "PBE0-D3(BJ)": 129.0, "r²SCAN-D4": 97.1, "LC-ωPBE-D3(BJ)": 171.6, "ωB97M-V in C-PCM": 139.8}, {"member": "Si(GeH₃)₃–H", "ωB97M-V": 149.5, "PBE0-D3(BJ)": 133.6, "r²SCAN-D4": 99.8, "LC-ωPBE-D3(BJ)": 177.7, "ωB97M-V in C-PCM": 141.6}, {"member": "Ge(SiH₃)₃–H", "ωB97M-V": 173.4, "PBE0-D3(BJ)": 140.1, "r²SCAN-D4": 98.5, "LC-ωPBE-D3(BJ)": 200.9, "ωB97M-V in C-PCM": 173.6}, {"member": "Ge(GeH₃)₃–H", "ωB97M-V": 173.2, "PBE0-D3(BJ)": 139.4, "r²SCAN-D4": 99.6, "LC-ωPBE-D3(BJ)": 198.8, "ωB97M-V in C-PCM": 175.9}], "agreement": {"margin": 4.0, "all methods": {"on_each_member's_sign": {"agree": 4, "disagree": 0}, "on_each_pair's_order": {"agree": 0, "disagree": 0, "too_close_to_tell": 6}}, "PBE0-D3(BJ) against ωB97M-V": {"on_each_member's_sign": {"agree": 4, "disagree": 0}, "on_each_pair's_order": {"agree": 5, "disagree": 0, "too_close_to_tell": 1}, "mean_difference": -24.6, "mean_absolute_difference_as_percent_of_the_mean_size": 15.3, "mean_absolute_difference_in_changes_between_members_as_percent_of_their_mean_size": 65.7}, "r²SCAN-D4 against ωB97M-V": {"on_each_member's_sign": {"agree": 4, "disagree": 0}, "on_each_pair's_order": {"agree": 0, "disagree": 0, "too_close_to_tell": 6}, "mean_difference": -61.4, "mean_absolute_difference_as_percent_of_the_mean_size": 38.3, "mean_absolute_difference_in_changes_between_members_as_percent_of_their_mean_size": 96.4}, "LC-ωPBE-D3(BJ) against ωB97M-V": {"on_each_member's_sign": {"agree": 4, "disagree": 0}, "on_each_pair's_order": {"agree": 5, "disagree": 0, "too_close_to_tell": 1}, "mean_difference": 27.1, "mean_absolute_difference_as_percent_of_the_mean_size": 17.0, "mean_absolute_difference_in_changes_between_members_as_percent_of_their_mean_size": 7.2}, "ωB97M-V in C-PCM against ωB97M-V": {"on_each_member's_sign": {"agree": 4, "disagree": 0}, "on_each_pair's_order": {"agree": 4, "disagree": 0, "too_close_to_tell": 2}, "mean_difference": -2.38, "mean_absolute_difference_as_percent_of_the_mean_size": 2.4, "mean_absolute_difference_in_changes_between_members_as_percent_of_their_mean_size": 32.9}}}]}